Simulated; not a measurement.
{"reaction": "Rh(MeCp)(chd) + OH → Rh(cyclo[CH2CHCHCHCHCH])(MeCp) + H2O", "what": "Abstraction in the gas: OH takes H from C.", "abbreviations": {"MeCp": "methylcyclopentadienyl, C6H7", "chd": "1,3-cyclohexadiene, C6H8"}, "about": "One reaction of two uncharged molecules in the gas. The first is a precursor for atomic layer or chemical vapour deposition, a fragment of one or the product of its earlier exchanges, and the other a co-reactant, etchant, by-product or radical that it may meet. Such reactions run where doses overlap, and are only analogues of those on a surface. The reaction was listed by rule, so the same pair may react faster in another way, and its molecules may never have been made. Each is taken as a monomer, though some, such as BH3 and many of Al's, dimerise. Formulas show which atoms are joined, and no multiple bonds.", "method": {"program": "PySCF 2.15.1, in Gaussian basis sets with density fitting. Elements beyond Kr have scalar-relativistic core potentials, and lighter ones no relativity.", "search": "The learned potential OrbMol-v2 searched each molecule's shapes, conformers and spins. It sought the path from random guesses with the bonds half made, and by drawing the free molecules together, and followed each saddle down on both sides. Isomers of one complex are taken to interconvert freely.", "structures": "The lowest few forms of each molecule and the lowest path's saddles were relaxed in ωB97X-D3(BJ), in def2-TZVP with def2-SVP on C and H. So were that path's intermediates, and the reactants' complex and the deepest one where the potential binds them by over 34 kJ/mol, in one whole spin. That functional also gave the harmonic vibrations (by finite differences), the dipoles, the Mayer bond orders and the Hirshfeld charges, whose free atoms are spherical, spin-restricted Hartree–Fock ones.", "energies": "Single points on those structures in def2-TZVPD, with no counterpoise correction. ωB97M-V is the main method, and each molecule has the spin that is lowest in it. Open shells are unrestricted, and so is a singlet saddle, pair's complex or molecule with a partly filled d shell, where ωB97X-D3(BJ) finds that lower. Those states were tested for stability only in that functional, from which the others start. The d⁰ molecules of Cr, Ru and Os were tested too, unless a doubt says otherwise, but are taken as open shells only where all four functionals prefer that by 8 kJ/mol or more, since exact exchange favours it. Other singlet molecules are restricted and untested. r²SCAN has no exact exchange, and usually puts barriers too low. Spin–orbit coupling is left out, but for the levels of free O, OH and halogen atoms, which are from separate first-order PBE0 runs in our DFT code.", "thermal_terms": "Ideal gases at 1 bar, of rigid rotors with unscaled harmonic vibrations, each in one conformer. The entropy of modes under about 100 cm⁻¹ is damped by Grimme's formula. All the methods share these terms.", "rates": "Transition-state theory from the free reactants over each saddle, with Eckart's tunnelling. That is in series with their meeting, as hard spheres 5 Å across, and with the products' parting, by detailed balance with such a meeting (or for a single product, with its falling apart at kT/h). They're forward rates, in the limit of high pressure, with any complex in a steady state. An error of 10 kJ/mol changes one eightfold at 300 °C. The shared entropies' error can be tenfold too, and isn't in the spread."}, "known_errors": ["Against measurements on small molecules, ωB97M-V missed three of our five marks. Its reaction enthalpies are off by 7 kJ/mol on average (8%) in 27 cases with no transition metal, which passed, and by 20 (24%) in 14 with one, which missed. Its 16 rates of abstraction are off threefold on average, which passed. Its 12 other rates are off twentyfold, and their changes between like cases by 106%, which missed. The worst are its only two of transition metals: Ti(NMe2)4 with NH3 is ten million times too slow, for no known reason, and Fe(CO)4 with H2, which changes spin, 20,000 times too fast. Its 20 activation energies are off by 7 kJ/mol (42%), which missed. In that order CCSD(T), which lacks that Ti case, is off by 6%, 16%, elevenfold, eightfold and 21%. Four more cases have no calculated rate. Nearly all the rates are of silanes and germanes, and none is of Mo, W, Ru, Rh or Ir, nor of an exchange between centres, a silylation, an addition to an oxo or a transfer of O.", "In 47 random cases with a rate, most of them small, a separate search from other random starts gave one over ten times higher in 1 (2%), by 300,000 times, and over ten times lower in 2.", "DFT refines only the potential's lowest saddle for a stage, unless that fails. "], "molecules": {"Rh(MeCp)(chd)": {"spin": "singlet", "reacting_bonds": ["C–H 1.11 Å, order 0.94"], "charges_e": ["Rh +0.33", "C -0.08"], "dipole_D": 0.48, "symmetry_number": 1}, "OH": {"spin": "doublet", "dipole_D": 1.75, "symmetry_number": 1}, "Rh(cyclo[CH2CHCHCHCHCH])(MeCp)": {"spin": "doublet", "charges_e": ["Rh +0.30"], "dipole_D": 0.51, "symmetry_number": 1}, "H2O": {"spin": "singlet", "reacting_bonds": ["O–H 0.96 Å, order 1.00"], "dipole_D": 2.05, "symmetry_number": 2}}, "reaction_enthalpy_at_298_K_kJ_mol": {"ωB97M-V": -151.4, "PW6B95-D3(BJ)": -153.0, "PBE0-D3(BJ)": -142.5, "r²SCAN-D4": -143.9, "range": "10.5 kJ/mol, 7% of their mean size", "signs": "agree"}, "of_which_zero_point_kJ_mol": -2.1, "reaction_entropy_at_298_K_J_mol_K": 19.8, "ωB97M-V_reaction_free_energy_at_1_bar_kJ_mol": {"100 °C": -158.7, "200 °C": -160.6, "300 °C": -162.5, "400 °C": -164.3}, "paths": [{"whole_spin": "doublet", "tries": 224, "path": "The lowest found. A lower one may exist.", "stages": [{"saddle_between": "the reactants' complex and the products' complex, by descents on the potential, whose saddle is like this one", "imaginary_mode_cm-1": "1674i", "enthalpy_over_the_free_reactants_at_298_K_kJ_mol": {"ωB97M-V": -62.8, "PW6B95-D3(BJ)": -67.2, "PBE0-D3(BJ)": -72.2, "r²SCAN-D4": -95.1, "range": "32.3 kJ/mol, 43% of their mean size", "signs": "agree"}, "of_which_zero_point_kJ_mol": -2.7, "entropy_at_298_K_J_mol_K": -148.5, "parting": ["C–H 1.37 Å, order 0.51"], "forming": ["O–H 1.23 Å, order 0.45"], "other_bonds_between_the_two": ["Rh–O 2.10 Å, order 0.48"], "charge_on_the_first_reactants_atoms_e": 0.17, "spin_on_them": 0.92, "structure_Å": "Rh 0.00 0.00 0.00; C 0.26 2.98 1.35; H 0.76 3.52 2.17; H 0.67 3.36 0.40; H -0.81 3.24 1.39; C 0.47 1.50 1.49; C 1.70 0.80 1.24; H 2.60 1.23 0.81; C 1.50 -0.55 1.59; H 2.22 -1.36 1.45; C 0.17 -0.70 2.14; H -0.26 -1.62 2.53; C -0.45 0.57 2.11; H -1.45 0.81 2.45; C -1.38 1.25 -1.08; H -1.61 2.11 -0.44; C -2.44 0.31 -1.35; H -3.36 0.34 -0.76; C -2.28 -0.61 -2.38; H -3.09 -1.33 -2.56; C -1.07 -0.76 -3.10; H -1.11 -1.34 -4.03; H -0.41 -1.49 -2.15; C -0.09 0.41 -3.09; H 0.94 0.05 -3.27; H -0.31 1.12 -3.91; C -0.15 1.17 -1.77; H 0.51 2.04 -1.70; O 0.33 -1.70 -1.18; H -0.01 -2.48 -0.72"}], "lowest_complexes_found": [{"what": "the reactants' complex", "enthalpy_over_the_free_reactants_at_298_K_kJ_mol": {"ωB97M-V": -135.0, "PW6B95-D3(BJ)": -128.5, "PBE0-D3(BJ)": -123.4, "r²SCAN-D4": -139.8, "range": "16.4 kJ/mol, 12% of their mean size", "signs": "agree"}, "entropy_at_298_K_J_mol_K": -136.9, "parting": ["C–H 1.10 Å, order 0.92"], "forming": ["O–H 2.36 Å, order 0.00"], "other_bonds_between_the_two": ["Rh–O 1.94 Å, order 0.83"], "charge_on_the_first_reactants_atoms_e": 0.28, "spin_on_them": 0.85}]}], "rates": {"°C": [100, 200, 300, 400], "log10_rate_constant_cm3_per_molecule_and_s": {"ωB97M-V": [-9.3, -9.2, -9.2, -9.3], "PW6B95-D3(BJ)": [-9.3, -9.2, -9.2, -9.2], "PBE0-D3(BJ)": [-9.3, -9.2, -9.2, -9.2], "r²SCAN-D4": [-9.3, -9.2, -9.2, -9.1], "range": [0.0, 0.0, 0.0, 0.2]}, "ωB97M-V_log10_chance_per_collision": [0.0, 0.0, 0.0, -0.2], "ωB97M-V_limited_at_300_°C_by": "the reactants' meeting, so this is only a ceiling, and the need to line up can make the real rate far lower", "ωB97M-V_tunnelling_factor_at_the_highest_saddle": [1.0, 1.0, 1.0, 1.0]}, "doubts": ["Some of these results are doubtful; see the notes after them."], "notes_on_the_results": {"doubts": ["On the potential the doublet saddle's descent towards the products stops in a strained form, about 45 kJ/mol over them. The way between the two wasn't sought, so the barrier may be higher.", "Its highest saddle lies below the free reactants in electronic energy, where transition-state theory overstates the rate. No barrier was sought on the way into the complex before it."]}, "run_times": ["search over shapes, conformers and spins, with the learned potential OrbMol-v2, 2 runs (27 to 28 atoms): 153 to 198 s each on 16 vCPUs (AMD EPYC, Intel Xeon).", "ωB97X-D3(BJ) relaxations and vibrations, and single points in four functionals, in PySCF, 2 runs (27 to 28 atoms): 5,480 to 13,975 s each on 8 vCPUs (AMD EPYC).", "search over shapes, conformers and spins, with the learned potential OrbMol-v2, 2 runs (2 to 3 atoms): 9 to 13 s each on 4 vCPUs (Intel Xeon).", "ωB97X-D3(BJ) relaxations and vibrations, and single points in four functionals, in PySCF, 2 runs (2 to 3 atoms): 7 to 18 s each on 4 vCPUs (AMD EPYC).", "search for a reaction's path, with the learned potential OrbMol-v2, 2 runs (30 atoms): 1,870 to 1,944 s each on 16 vCPUs (AMD EPYC).", "ωB97X-D3(BJ) saddle search and vibrations, and single points in four functionals, in PySCF (30 atoms): 6,245 s on 16 vCPUs (AMD EPYC).", "ωB97X-D3(BJ) relaxation of a complex, its vibrations, and single points in four functionals, in PySCF (30 atoms): 7,262 s on 16 vCPUs (AMD EPYC)."]}